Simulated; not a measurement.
{"reaction": "Pt(CH3)2(CO) + Cl2 → Pt(CH3)2Cl2(CO)", "what": "Oxidative addition in the gas: the metal inserts into the Cl–Cl bond of Cl2.", "about": "One reaction of two uncharged molecules in the gas. The first is a precursor for atomic layer or chemical vapour deposition, a fragment of one or the product of its earlier exchanges, and the other a co-reactant, etchant, by-product or radical that it may meet. Such reactions run where doses overlap, and are only analogues of those on a surface. The reaction was listed by rule, so the same pair may react faster in another way, and its molecules may never have been made. Each is taken as a monomer, though some, such as BH3 and many of Al's, dimerise. Formulas show which atoms are joined, and no multiple bonds.", "method": {"program": "PySCF 2.15.1, in Gaussian basis sets with density fitting. Elements beyond Kr have scalar-relativistic core potentials, and lighter ones no relativity.", "search": "The learned potential OrbMol-v2 searched each molecule's shapes, conformers and spins. It sought the path from random guesses with the bonds half made, and by drawing the free molecules together, and followed each saddle down on both sides. Isomers of one complex are taken to interconvert freely.", "structures": "The lowest few forms of each molecule and the lowest path's saddles were relaxed in ωB97X-D3(BJ), in def2-TZVP with def2-SVP on C and H. So were that path's intermediates, and the reactants' complex and the deepest one where the potential binds them by over 34 kJ/mol, in one whole spin. That functional also gave the harmonic vibrations (by finite differences), the dipoles, the Mayer bond orders and the Hirshfeld charges, whose free atoms are spherical, spin-restricted Hartree–Fock ones.", "energies": "Single points on those structures in def2-TZVPD, with no counterpoise correction. ωB97M-V is the main method, and each molecule has the spin that is lowest in it. Open shells are unrestricted, and so is a singlet saddle, pair's complex or molecule with a partly filled d shell, where ωB97X-D3(BJ) finds that lower. Those states were tested for stability only in that functional, from which the others start. The d⁰ molecules of Cr, Ru and Os were tested too, unless a doubt says otherwise, but are taken as open shells only where all four functionals prefer that by 8 kJ/mol or more, since exact exchange favours it. Other singlet molecules are restricted and untested. r²SCAN has no exact exchange, and usually puts barriers too low. Spin–orbit coupling is left out, but for the levels of free O, OH and halogen atoms, which are from separate first-order PBE0 runs in our DFT code.", "CCSD(T)": "On restricted Hartree–Fock orbitals with a frozen core, in def2-TZVPP, plus MP2's change on going to def2-QZVPP. It isn't extrapolated to a complete basis. Transition metals' outer s and p shells, and the d shells of Ga to Br and In to I, are correlated in these valence bases with no counterpoise correction, which overbinds their saddles and complexes (by up to 26 kJ/mol, or 39%, in a few tests in MP2).", "thermal_terms": "Ideal gases at 1 bar, of rigid rotors with unscaled harmonic vibrations, each in one conformer. The entropy of modes under about 100 cm⁻¹ is damped by Grimme's formula. All the methods share these terms."}, "known_errors": ["Against measurements on small molecules, ωB97M-V missed three of our five marks. Its reaction enthalpies are off by 7 kJ/mol on average (8%) in 27 cases with no transition metal, which passed, and by 20 (24%) in 14 with one, which missed. Its 16 rates of abstraction are off threefold on average, which passed. Its 12 other rates are off twentyfold, and their changes between like cases by 106%, which missed. The worst are its only two of transition metals: Ti(NMe2)4 with NH3 is ten million times too slow, for no known reason, and Fe(CO)4 with H2, which changes spin, 20,000 times too fast. Its 20 activation energies are off by 7 kJ/mol (42%), which missed. In that order CCSD(T), which lacks that Ti case, is off by 6%, 16%, elevenfold, eightfold and 21%. Four more cases have no calculated rate. Nearly all the rates are of silanes and germanes, and none is of Mo, W, Ru, Rh or Ir, nor of an exchange between centres, a silylation, an addition to an oxo or a transfer of O.", "In 47 random cases with a rate, most of them small, a separate search from other random starts gave one over ten times higher in 1 (2%), by 300,000 times, and over ten times lower in 2.", "DFT refines only the potential's lowest saddle for a stage, unless that fails. "], "molecules": {"Pt(CH3)2(CO)": {"spin": "singlet", "charges_e": ["Pt +0.26"], "dipole_D": 0.63, "symmetry_number": 1}, "Cl2": {"spin": "singlet", "reacting_bonds": ["Cl–Cl 1.98 Å, order 1.10"], "charges_e": ["Cl -0.00"], "dipole_D": 0.0, "symmetry_number": 2}, "Pt(CH3)2Cl2(CO)": {"spin": "singlet", "reacting_bonds": ["Pt–Cl 2.29 Å, order 0.81"], "charges_e": ["Pt +0.49"], "dipole_D": 1.73, "symmetry_number": 1}}, "the_parted_bond_in_the_product": "Cl–Cl 4.58 Å, order 0.12", "reaction_enthalpy_at_298_K_kJ_mol": {"ωB97M-V": -223.7, "PBE0-D3(BJ)": -216.9, "r²SCAN-D4": -231.3, "CCSD(T)": -230.5, "range": "14.4 kJ/mol, 6% of their mean size", "signs": "agree"}, "of_which_zero_point_kJ_mol": 7.9, "reaction_entropy_at_298_K_J_mol_K": -153.0, "ωB97M-V_reaction_free_energy_at_1_bar_kJ_mol": {"100 °C": -166.4, "200 °C": -151.0, "300 °C": -135.7, "400 °C": -120.6}, "paths": [{"whole_spin": "singlet", "tries": 192, "path": "The lowest found, which DFT didn't confirm whole, so it has no rate. A lower one may exist.", "stages": [{"no_saddle_in_DFT": "The potential has one between the reactants' complex and the product. DFT converged one from it, but its descents didn't reach those minima.", "electronic_energy_of_the_potentials_saddle_over_the_free_reactants_kJ_mol": {"ωB97M-V": 22.4, "PW6B95-D3(BJ)": 14.8, "PBE0-D3(BJ)": 10.3, "r²SCAN-D4": -11.0, "range": "33.4 kJ/mol, 228% of their mean size", "signs": "differ"}}], "lowest_complexes_found": [{"what": "the reactants' complex", "enthalpy_over_the_free_reactants_at_298_K_kJ_mol": {"ωB97M-V": -43.6, "PW6B95-D3(BJ)": -39.9, "PBE0-D3(BJ)": -46.5, "r²SCAN-D4": -51.4, "range": "11.5 kJ/mol, 25% of their mean size", "signs": "agree"}, "entropy_at_298_K_J_mol_K": -143.5, "parting": ["Cl–Cl 1.99 Å, order 1.06"], "forming": ["Pt–Cl 3.72 Å, order 0.02", "Pt–Cl 2.44 Å, order 0.31"], "charge_on_the_first_reactants_atoms_e": -0.15}]}], "doubts": ["Some of these results are doubtful; see the notes after them."], "notes_on_the_results": {"doubts": ["Pt(CH3)2Cl2(CO) didn't converge in PW6B95-D3(BJ)."]}, "run_times": ["search over shapes, conformers and spins, with the learned potential OrbMol-v2, 3 runs (2 to 13 atoms): 12 to 39 s each on 4 vCPUs (AMD EPYC, Intel Xeon).", "ωB97X-D3(BJ) relaxations and vibrations, and single points in four functionals, in PySCF, 2 runs (11 to 13 atoms): 239 to 2,507 s each on 8 vCPUs (AMD EPYC, Intel Xeon).", "ωB97X-D3(BJ) relaxations and vibrations, and single points in four functionals, in PySCF (2 atoms): 15 s on 4 vCPUs (Intel Xeon).", "search for a reaction's path, with the learned potential OrbMol-v2, 2 runs (13 atoms): 461 to 474 s each on 16 vCPUs (AMD EPYC).", "ωB97X-D3(BJ) saddle search and vibrations, and single points in four functionals, in PySCF (13 atoms): 11,341 s on 8 vCPUs (AMD EPYC).", "ωB97X-D3(BJ) relaxation of a complex, its vibrations, and single points in four functionals, in PySCF (13 atoms): 918 s on 8 vCPUs (AMD EPYC).", "CCSD(T) in a triple-zeta basis, and MP2 in that and a quadruple-zeta one, in PySCF, 2 runs (11 to 13 atoms): 671 to 2,671 s each on 16 vCPUs (AMD EPYC, Intel Xeon).", "CCSD(T) in a triple-zeta basis, and MP2 in that and a quadruple-zeta one, in PySCF (2 atoms): 20 s on 4 vCPUs (AMD EPYC)."]}